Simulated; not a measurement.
{"series": "Defects on a site of Ca in fluorite-type CaF2, at the charge +1", "what_changes": "the guest", "about": "These values are gathered from the members' own records, and the series may have further members that aren't given here. A pair of members is compared in the methods that have both. The methods disagree on it if two put it in opposite orders, each by more than any stated margin, and it's otherwise too close to tell if one is within that margin. Signs are counted likewise. A percentage is null where the mean size is within the margin. Agreement between methods doesn't show that they're right.", "quantities": [{"quantity": "the relaxation volume with the Fermi level tied to the conduction band's edge, in Å³", "methods_and_checks": ["Plane-wave PAW DFT, from supercells' stresses, with each method on its own lattice. Against measurements, and as a share of their mean size, HSE06 missed the volumes of 12 dopants in Si, Ge, GaAs and diamond by 20% on average, the pressure shifts of 16 levels in Si, Ge, GaAs and InP by 19%, and the traceless dipoles of 6 defects in Si and diamond by 26%, with every clear sign right. Most of those levels' shifts are largely the band's own. No other host was checked, and so no oxide or nitride."], "members": [{"member": "La on a site of Ca", "HSE06": 22.2, "DD-r²SCAN": 21.8, "r²SCAN": 21.2}, {"member": "Na on a site of Ca", "HSE06": 18.8, "DD-r²SCAN": 16.2, "r²SCAN": 15.3}, {"member": "Y on a site of Ca", "HSE06": 11.7, "DD-r²SCAN": 11.3, "r²SCAN": 10.9}], "agreement": {"margin": 0.7, "all methods": {"on_each_member's_sign": {"agree": 3, "disagree": 0}, "on_each_pair's_order": {"agree": 3, "disagree": 0}}, "DD-r²SCAN against HSE06": {"on_each_member's_sign": {"agree": 3, "disagree": 0}, "on_each_pair's_order": {"agree": 3, "disagree": 0}, "mean_difference": -1.13, "mean_absolute_difference_as_percent_of_the_mean_size": 6.5, "mean_absolute_difference_in_changes_between_members_as_percent_of_their_mean_size": 21.0}, "r²SCAN against HSE06": {"on_each_member's_sign": {"agree": 3, "disagree": 0}, "on_each_pair's_order": {"agree": 3, "disagree": 0}, "mean_difference": -1.77, "mean_absolute_difference_as_percent_of_the_mean_size": 10.1, "mean_absolute_difference_in_changes_between_members_as_percent_of_their_mean_size": 25.7}}}]}